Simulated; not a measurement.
{"material": "P6/mmm HfB₂(10-11) on R-3c In₅Cl₉(10-11)", "family": "metals on semiconductors and insulators", "design": {"substrate": "In5Cl9", "film": "HfB2", "fit": 1}, "method": "One abrupt interface between two stoichiometric slabs in vacuum, at 0 K, with the film strained to the substrate. Indices are on the axes of each space group's standard setting. Each crystal was relaxed beforehand in r²SCAN+rVV10 in VASP. The learned potential PET-MAD ranked its faces and endings, and with D3 chose the arrangement, and but for magnetic metals and some other magnets set the film's thinning and inner displacements and each slab's far face, which DFT holds as they are. r²SCAN+rVV10 in our DFT code (PAW, 480 eV, dipole correction) relaxed up to 6 Å on each side of the interface, and the same atoms of each slab alone, for up to three pairs of endings. The values are those of the pair with the highest work of separation less the cost of its two cuts, which is the potential's less what the bare slabs gain in DFT. Band edges are those of the unstrained bulk crystals in HSE06, plus any spin–orbit shift from r²SCAN in VASP, lined up by the atoms' potentials in each slab's middle, and followed to the interface along any field there.", "check_against_measurements": {"summary": "The barriers were compared with published measurements on 249 pairs, whatever face was measured and with a pair's two barriers related by its measured gap, and were 0.45 eV off for electrons and 0.53 for holes (root mean square), with the largest misses on wide gaps. Their differences between two substrates under one metal beat predicting none, though for electrons only narrowly without the gaps of over 5 eV, but those between two metals on one substrate didn't: they were 0.44 eV off against 0.38, though 70% of those measured at 0.2 eV or more had the right sign. The works were compared with those of 62 pairs, mostly from liquid drops on ceramics or glass and then raised by 28% (the median by which the solid metals' calculated surface energies exceed their liquids' measured surface tensions), and were 0.76 J/m² too high on average, most of all on nitrides, SiC and diamond, and their differences were worse than predicting none (1.04 against 0.54 J/m²). The dipole is unchecked. Where two metals' barriers were calculated to differ by 0.65 eV or more, the measured difference was typically a third of that, so a ranking of metals is the calculation's, and may not hold in real contacts. The 25 electron barriers that were calculated at 0.6 eV or less, with 1.5 eV or more for holes, were 0.5 eV too low on average. About a fifth of the library was added after this comparison: most of its magnets, ordered alloys and semimetals, every crystal of over 24 atoms, and those with Pr, Nd or a noble gas. Eleven electron barriers with those metals, seven of them Cr's, were then 0.77 eV off, or 0.43 without Cr on BN, which was 2.2 eV too low. Three more were stopped unfinished.", "properties": {"electron barrier": {"bar": "missed, with an error in a change of substrate of 0.63 eV, against a bar of 0.40 and 1.31 for predicting no change", "least_change_taken_as_resolved": "0.65 eV"}, "hole barrier": {"bar": "missed, with an error in a change of substrate of 0.80 eV, against a bar of 0.40 and 1.71 for predicting no change", "least_change_taken_as_resolved": "0.8 eV"}}, "failed": {"a barrier's change between two metals on one substrate": "an error of 0.44 eV, against a bar of 0.40 and 0.38 for predicting no change", "work of separation": "an error in a change of 1.04 J/m², against a bar of 0.45 and 0.54 for predicting no change"}}, "known_limit": "Against measurements of liquid metals on crystals with a gap, this method's works of separation did worse than predicting no change. They are those of ideal, clean faces, and can be many times the measured ones, above all on diamond, SiC and nitrides.", "warnings": ["Only those faces of In₅Cl₉ that have small cells were tried, so it may have one of lower energy.", "Nothing tests how far the two crystals would react in time, or whether this interface could be grown. Other faces, endings or oxygen contents can give very different values."], "caution": "Some of these results are doubtful; see the notes after them.", "substrate": {"formula": "In5Cl9", "space_group": "R-3c", "lattice_lengths_A": [12.215, 12.215, 17.366], "face": "(10-11)", "cells_in_the_ending": 1, "outer_planes_before_relaxing": "Cl, InCl₂ at 1.6 Å, In at 2.1 Å, InCl₂ at 3.0 Å (the cut goes through a plane of InCl₃, and leaves it partly filled, with Cl)", "on_the_relaxed_bare_face": "each element's outermost atom lies at a depth of 0.0 Å for Cl and 2.0 Å for In", "hse06_gap_eV": 3.68, "r2scan_rvv10_gap_without_spin_orbit_coupling_eV": 3.09, "spin_orbit_coupling_included": true, "bare_ionisation_energy_eV": 7.74, "bare_electron_affinity_eV": 4.06}, "film": {"formula": "HfB2", "space_group": "P6/mmm", "lattice_lengths_A": [3.133, 3.133, 3.475], "face": "(10-11)", "cells_in_the_ending": 1, "outer_planes_before_relaxing": "B, Hf at 0.4 Å, B at 0.7 Å, B at 2.1 Å", "on_the_relaxed_bare_face": "each element's outermost atom lies at a depth of 0.0 Å for B and 0.2 Å for Hf", "note": "The lattice lengths are the unstrained crystal's, and the bare levels the strained film's.", "bare_work_function_eV": 4.27}, "fit": "6 cells of HfB₂(10-11) on 1 of In₅Cl₉(10-11), with [2-1-1-3] along [1-10-1], in 82.8 Å² and 164 atoms; the film is strained by +4.0% and −3.9% in the plane and +0.2% along its normal", "values": {"electron_barrier_eV": 1.17, "hole_barrier_eV": 2.51, "work_of_separation_J_per_m2": 0.71, "shortest_distance_across_A": 2.54, "interface_dipole_eV": -0.96}, "standard_errors": {}, "definitions": {"electron_barrier_eV": "The substrate's conduction edge less the Fermi level.", "hole_barrier_eV": "The Fermi level less the substrate's valence edge.", "work_of_separation_J_per_m2": "The energy to part the interface into two relaxed slabs, with the film still strained.", "shortest_distance_across_A": "The shortest distance between an atom of the substrate and one of the film.", "interface_dipole_eV": "How far joining raises the film's levels against the substrate's, from where a common vacuum level puts them."}, "search": ["the learned potential PET-MAD, with D3's dispersion, relaxed 64 placings of 2 pairs of endings, and has a work of separation of 0.93 J/m² for this one", "In₅Cl₉ ends, before relaxing and in one cell of its face, in Cl, InCl₂ at 1.6 Å, In at 2.1 Å, InCl₂ at 3.0 Å (the cut goes through a plane of InCl₃, and leaves it partly filled, with Cl)", "HfB₂ ends, before relaxing and in one cell of its face, in B, Hf at 0.4 Å, B at 0.7 Å, B at 2.1 Å"], "other_endings": ["in the same DFT with In₅Cl₉ ending in InCl, Cl₂ at 1.6 Å, In at 2.1 Å, InCl₂ at 3.0 Å (the cut goes through a plane of InCl₃, and leaves it partly filled, with InCl), which ranks 0.06 J/m² behind: electron barrier 0.81 eV, hole barrier 2.87 eV, dipole −0.08 eV and work of separation 0.65 J/m², with a bare ionisation energy of 7.23 eV for In₅Cl₉ and B–In nearest across (its joined cell's furthest atom, of Cl, moved 2.22 Å; less sure, for a rearranged joined cell and a slab that may have changed form)"], "bonding": "shortest distance across 2.54 Å (B–In, the film's atom first); contacts within 1.17 times their covalent radii and 0.7 Å of both atoms' shortest: B–In 3.6 per nm² at 2.54–2.62 Å, Hf–Cl 3.6 per nm² at 2.56–2.63 Å, Hf–In 3.6 per nm² at 3.10–3.31 Å", "structure": {"cell_A": [[9.124, 0.0, 0.0], [0.947, 9.075, 0.0], [0.0, 0.0, 46.08]], "symbols": "Cl Cl In Cl In Cl In Cl Cl In Cl Cl In Cl Cl In Cl Cl In Cl In Cl Cl In Cl Cl In Cl Cl In Cl Cl In Cl In Cl Cl In Cl Cl In Cl Cl In Cl Cl In Cl In Cl Cl In Cl In Cl Cl B Hf B B Hf B B Hf B B Hf B B Hf B B Hf B B Hf B B Hf B B Hf B B Hf B B Hf B B Hf B B Hf B B Hf B B Hf B B Hf B B Hf B B Hf B B Hf B B Hf B B Hf B B Hf B B Hf B B Hf B B Hf B B Hf B B Hf B B Hf B B Hf B B Hf B B Hf B B Hf B B Hf B B Hf B B Hf B B Hf B", "substrate_atoms": 56, "positions_from_the_learned_potential_A": [[2.37, 8.56, 6.79], [8.8, 2.6, 8.47], [4.64, 7.4, 8.88], [7.98, 8.56, 8.43], [0.36, 0.29, 8.76], [7.33, 5.29, 9.78], [6.17, 2.39, 10.05], [1.49, 6.91, 9.83], [2.47, 0.84, 9.99], [8.2, 7.34, 10.73], [8.37, 0.58, 11.32], [4.03, 5.16, 11.42], [0.99, 3.68, 11.44], [6.08, 8.33, 11.49], [6.97, 3.37, 12.95], [2.75, 8.05, 12.9], [8.95, 6.51, 12.92], [3.71, 2.03, 13.08], [4.83, 4.35, 13.59], [0.46, 1.79, 14.35], [6.44, 0.3, 14.51], [2.4, 4.78, 14.51], [5.57, 6.4, 14.67], [2.57, 2.32, 15.44], [5.01, 3.2, 15.95], [1.01, 7.57, 15.97], [8.26, 4.69, 16.01], [3.38, 0.11, 16.07], [7.64, 1.59, 17.48], [3.7, 6.09, 17.54], [1.83, 3.21, 17.58], [6.96, 7.58, 17.59], [9.39, 8.46, 18.11], [6.39, 4.38, 18.87], [4.58, 1.41, 19.03], [9.57, 6.0, 19.03], [2.38, 8.99, 19.19], [7.14, 6.43, 19.95], [8.16, 8.81, 20.4], [3.34, 3.94, 20.76], [8.94, 2.81, 20.46], [4.96, 7.32, 20.55], [6.29, 2.69, 23.05], [1.93, 6.95, 21.74], [8.01, 5.65, 22.09], [3.36, 0.83, 22.88], [4.04, 3.43, 23.02], [8.98, 0.56, 22.91], [6.45, 0.14, 25.42], [1.62, 3.69, 23.75], [4.3, 5.69, 24.1], [1.53, 1.27, 24.51], [3.87, 2.16, 25.8], [5.84, 6.04, 26.29], [2.1, 8.16, 25.74], [8.69, 2.26, 25.85], [4.67, 7.46, 39.29], [4.78, 0.54, 39.03], [3.49, 8.76, 38.78], [2.47, 8.37, 37.28], [4.79, 7.51, 36.88], [4.95, 0.6, 36.58], [3.95, 0.22, 35.14], [2.66, 8.44, 34.78], [4.98, 7.59, 34.44], [3.98, 7.2, 33.01], [4.16, 0.3, 32.66], [2.86, 8.52, 32.3], [6.43, 8.14, 30.88], [4.17, 7.29, 30.55], [4.34, 0.38, 30.16], [4.27, 9.06, 28.67], [6.6, 8.19, 28.4], [4.36, 7.32, 28.11], [1.31, 4.44, 39.29], [2.37, 6.59, 39.03], [9.26, 5.74, 38.78], [8.23, 5.34, 37.28], [1.43, 4.48, 36.88], [2.54, 6.65, 36.58], [1.54, 6.27, 35.14], [8.42, 5.41, 34.78], [1.62, 4.56, 34.44], [0.63, 4.18, 33.01], [1.75, 6.35, 32.66], [8.63, 5.49, 32.31], [3.07, 5.11, 30.87], [0.82, 4.26, 30.57], [1.94, 6.44, 30.15], [0.93, 6.04, 28.64], [3.24, 5.18, 28.41], [0.97, 4.32, 28.18], [2.52, 1.41, 39.29], [3.58, 3.56, 39.03], [1.34, 2.71, 38.78], [0.32, 2.32, 37.28], [2.63, 1.46, 36.88], [3.74, 3.63, 36.58], [2.74, 3.24, 35.14], [0.5, 2.39, 34.78], [2.82, 1.54, 34.44], [1.83, 1.15, 33.01], [2.95, 3.33, 32.66], [0.71, 2.47, 32.31], [4.27, 2.08, 30.86], [2.02, 1.23, 30.58], [3.15, 3.4, 30.16], [2.12, 3.01, 28.68], [4.43, 2.15, 28.31], [2.14, 1.28, 28.22], [9.23, 7.46, 39.29], [0.22, 0.54, 39.03], [8.05, 8.76, 38.78], [7.03, 8.37, 37.28], [9.35, 7.51, 36.88], [0.38, 0.6, 36.58], [8.51, 0.22, 35.14], [7.22, 8.44, 34.78], [9.54, 7.59, 34.44], [8.55, 7.2, 33.01], [8.72, 0.3, 32.66], [7.43, 8.53, 32.31], [1.86, 8.14, 30.86], [8.74, 7.28, 30.56], [8.91, 0.38, 30.16], [8.85, 9.05, 28.66], [2.04, 8.21, 28.31], [8.88, 7.34, 28.18], [5.88, 4.44, 39.29], [6.93, 6.59, 39.03], [4.7, 5.74, 38.78], [3.67, 5.34, 37.28], [5.99, 4.48, 36.88], [7.1, 6.65, 36.58], [6.1, 6.27, 35.14], [3.86, 5.41, 34.78], [6.18, 4.56, 34.44], [5.19, 4.18, 33.01], [6.31, 6.35, 32.67], [4.07, 5.5, 32.3], [7.63, 5.11, 30.87], [5.38, 4.25, 30.54], [6.51, 6.43, 30.2], [5.46, 6.03, 28.84], [7.81, 5.18, 28.4], [5.54, 4.33, 28.09], [7.08, 1.41, 39.29], [8.14, 3.56, 39.03], [5.9, 2.71, 38.78], [4.88, 2.32, 37.28], [7.2, 1.46, 36.88], [8.3, 3.63, 36.58], [7.31, 3.24, 35.14], [5.07, 2.39, 34.78], [7.39, 1.54, 34.44], [6.39, 1.15, 33.01], [7.51, 3.32, 32.66], [5.27, 2.47, 32.3], [8.83, 2.09, 30.87], [6.58, 1.23, 30.55], [7.7, 3.39, 30.16], [6.68, 3.0, 28.66], [9.01, 2.17, 28.34], [6.71, 1.27, 28.16]], "relaxed_positions_A": [[2.37, 8.56, 6.79], [8.8, 2.6, 8.47], [4.64, 7.4, 8.88], [7.98, 8.56, 8.43], [0.36, 0.29, 8.76], [7.33, 5.29, 9.78], [6.17, 2.39, 10.05], [1.49, 6.91, 9.83], [2.47, 0.84, 9.99], [8.2, 7.34, 10.73], [8.37, 0.58, 11.32], [4.03, 5.16, 11.42], [0.99, 3.68, 11.44], [6.08, 8.33, 11.49], [6.97, 3.37, 12.95], [2.75, 8.05, 12.9], [8.95, 6.51, 12.92], [3.71, 2.03, 13.08], [4.83, 4.35, 13.59], [0.46, 1.79, 14.35], [6.44, 0.3, 14.51], [2.4, 4.78, 14.51], [5.57, 6.4, 14.67], [2.57, 2.32, 15.44], [5.01, 3.2, 15.95], [1.01, 7.57, 15.97], [8.26, 4.69, 16.01], [3.38, 0.11, 16.07], [7.64, 1.59, 17.48], [3.7, 6.09, 17.54], [1.83, 3.21, 17.58], [6.96, 7.58, 17.59], [9.39, 8.46, 18.11], [6.39, 4.38, 18.87], [4.58, 1.41, 19.03], [9.57, 6.0, 19.03], [2.38, 8.99, 19.19], [7.14, 6.43, 19.95], [8.13, 8.8, 20.39], [3.28, 3.89, 20.62], [8.88, 2.86, 20.64], [4.91, 7.29, 20.45], [6.27, 2.58, 22.89], [1.98, 7.02, 21.7], [8.0, 5.6, 22.07], [3.31, 0.83, 22.73], [4.02, 3.38, 22.88], [9.0, 0.57, 22.82], [6.48, 0.27, 25.37], [1.61, 3.68, 23.67], [4.39, 5.62, 23.88], [1.54, 1.27, 24.49], [3.83, 2.07, 25.71], [5.75, 6.1, 26.26], [2.19, 8.15, 25.63], [8.65, 2.22, 25.76], [4.69, 7.5, 39.3], [4.8, 0.57, 39.04], [3.52, 8.79, 38.79], [2.49, 8.4, 37.29], [4.81, 7.54, 36.9], [4.97, 0.64, 36.6], [3.97, 0.25, 35.15], [2.68, 8.47, 34.8], [5.0, 7.62, 34.45], [4.01, 7.23, 33.03], [4.18, 0.33, 32.67], [2.88, 8.55, 32.31], [6.43, 8.16, 30.87], [4.18, 7.31, 30.55], [4.35, 0.4, 30.14], [4.25, 9.07, 28.72], [6.62, 8.21, 28.37], [4.36, 7.31, 28.11], [1.34, 4.47, 39.3], [2.39, 6.62, 39.04], [9.28, 5.77, 38.79], [8.26, 5.37, 37.29], [1.45, 4.52, 36.9], [2.56, 6.69, 36.6], [1.56, 6.3, 35.15], [8.45, 5.45, 34.8], [1.64, 4.59, 34.45], [0.65, 4.21, 33.03], [1.77, 6.38, 32.67], [8.64, 5.52, 32.32], [3.07, 5.13, 30.88], [0.83, 4.29, 30.57], [1.95, 6.46, 30.15], [0.91, 6.06, 28.71], [3.24, 5.19, 28.42], [0.95, 4.34, 28.19], [2.54, 1.45, 39.3], [3.6, 3.6, 39.04], [1.36, 2.74, 38.79], [0.34, 2.35, 37.29], [2.66, 1.49, 36.9], [3.76, 3.66, 36.6], [2.77, 3.27, 35.15], [0.53, 2.42, 34.8], [2.85, 1.57, 34.45], [1.85, 1.18, 33.03], [2.98, 3.36, 32.67], [0.72, 2.5, 32.31], [4.28, 2.11, 30.86], [2.04, 1.25, 30.57], [3.15, 3.42, 30.15], [2.09, 3.03, 28.74], [4.43, 2.17, 28.27], [2.13, 1.29, 28.23], [9.26, 7.5, 39.3], [0.24, 0.57, 39.04], [8.08, 8.79, 38.79], [7.05, 8.4, 37.29], [9.37, 7.54, 36.9], [0.41, 0.64, 36.6], [8.53, 0.25, 35.15], [7.24, 8.47, 34.8], [9.56, 7.62, 34.45], [8.57, 7.23, 33.03], [8.74, 0.33, 32.68], [7.43, 8.55, 32.31], [1.87, 8.16, 30.86], [8.75, 7.31, 30.57], [8.92, 0.41, 30.14], [8.84, 9.08, 28.71], [2.06, 8.23, 28.25], [8.87, 7.36, 28.2], [5.9, 4.47, 39.3], [6.96, 6.62, 39.04], [4.72, 5.77, 38.79], [3.7, 5.37, 37.29], [6.01, 4.52, 36.9], [7.12, 6.69, 36.6], [6.12, 6.3, 35.15], [3.88, 5.45, 34.8], [6.2, 4.59, 34.45], [5.21, 4.21, 33.03], [6.33, 6.38, 32.67], [4.09, 5.52, 32.31], [7.64, 5.13, 30.87], [5.39, 4.27, 30.55], [6.52, 6.45, 30.18], [5.46, 6.05, 28.83], [7.82, 5.21, 28.37], [5.53, 4.36, 28.1], [7.1, 1.45, 39.3], [8.16, 3.6, 39.04], [5.92, 2.74, 38.79], [4.9, 2.35, 37.29], [7.22, 1.49, 36.9], [8.32, 3.66, 36.6], [7.33, 3.27, 35.15], [5.09, 2.42, 34.8], [7.41, 1.57, 34.45], [6.42, 1.18, 33.03], [7.53, 3.36, 32.67], [5.29, 2.5, 32.31], [8.84, 2.11, 30.87], [6.59, 1.25, 30.55], [7.71, 3.42, 30.13], [6.66, 3.02, 28.69], [9.03, 2.19, 28.29], [6.69, 1.29, 28.16]], "largest_force_eV_per_A": 0.044}, "notes_on_the_results": {"warnings": ["In₅Cl₉'s bare levels, and so the dipole, are those of its partly filled plane, and may be far from a real surface's. So may the line-up, where the crystals hardly bond.", "The joined cell has rearranged, moving an atom of In in In₅Cl₉ by 3.0 Å, and another search could end elsewhere.", "The crystals have begun to react or mix, and the values include that. These atoms have lost at least half of their shortest bonds to their own crystal, and are bonded to the other: 1 In of In₅Cl₉ (from Cl to B).", "In the joined cell, through much of the slab of In₅Cl₉, some distances between neighbours have changed by about 0.4 Å beyond any strain, so it may no longer have the structure that is named."]}, "run_times": ["structure search with the learned potential PET-MAD and D3 (164 atoms): 633 s on 16 vCPUs (AMD EPYC).", "r²SCAN+rVV10 potentials and edges of a bulk crystal in our DFT code (28 atoms): 14 s on 16 vCPUs (AMD EPYC).", "HSE06 band edges of a bulk crystal in our DFT code (28 atoms): 26 s on 60 vCPUs (Intel Xeon).", "r²SCAN+rVV10 relaxation of a slab in our DFT code, 5 runs (56 to 164 atoms): 35 to 693 s each on 16 vCPUs (AMD EPYC).", "r²SCAN+rVV10 single point of a slab in our DFT code, 5 runs (56 to 164 atoms): 45 to 391 s each on 16 vCPUs (AMD EPYC, Intel Xeon)."]}